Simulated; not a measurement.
{"material": "amorphous Ge₃₂Sb₉Si₉Se₃₂S₁₈", "family": "chalcogenide glasses", "design": {"Ge": 32, "As": 0, "Sb": 9, "Si": 9, "Ga": 0, "chalcogens": {"Se": 64, "S": 36}}, "nominal_atomic_percent": {"Ge": 32, "Sb": 9, "Si": 9, "Se": 32.0, "S": 18.0}, "method": "One small cell of this glass, which a learned potential quenched from the melt. r²SCAN-D3 in the DFT code relaxed the atoms without spin, in a cell whose volume the potential had set, and HSE06 was run on the result. A gap lies between a cell's highest filled and lowest empty levels at Γ. The gap without tail states leaves about four orbitals per hundred atoms out of each band. The formation energy is from the elements' crystals, with no correction. The quench is many orders of magnitude faster than any real melt's, and the glass has no hydrogen or pores, so a deposited film may be denser or lighter. This composition may crystallise or unmix when it is really melted. In tests r²SCAN-D3 lowered the potential's resting cells by 20 to 75 meV/atom, so the potential's structures are approximate.", "check_against_measurements": "None of these values has been checked against measurements.", "atoms_in_the_cell": {"Ge": 26, "S": 15, "Sb": 8, "Se": 26, "Si": 7}, "shows_crystalline_order": false, "formation_energy_ev_per_atom": -0.207, "r2scan_gap_ev": 0.343, "r2scan_gap_without_tail_states_ev": 1.634, "hse06_gap_ev": 0.61, "hse06_gap_without_tail_states_ev": 2.029, "relaxation": {"converged": true, "steps": 25, "energy_change_ev": -2.969, "largest_force_left_ev_per_angstrom": 0.043}, "structure_from_the_learned_potential": {"cubic_cell_side_angstrom": 13.156, "positions_angstrom": {"Ge": [[10.249, 6.023, 1.402], [12.107, 7.447, 7.409], [2.876, 8.87, 12.395], [11.984, 4.183, 9.747], [12.376, 6.619, 11.686], [5.376, 0.815, 12.628], [4.008, 1.242, 8.83], [1.775, 2.196, 7.278], [5.423, 3.243, 8.335], [6.156, 0.17, 3.145], [10.822, 3.888, 3.906], [3.985, 3.115, 2.162], [11.187, 3.712, 7.431], [7.625, 11.883, 4.679], [6.113, 10.519, 1.237], [0.913, 5.487, 0.39], [7.825, 2.67, 8.202], [8.514, 6.348, 9.084], [6.106, 7.182, 12.478], [12.776, 2.45, 11.362], [2.202, 1.695, 1.218], [9.043, 1.862, 1.695], [10.849, 10.618, 5.431], [11.169, 8.714, 11.055], [2.377, 0.537, 4.377], [4.789, 9.612, 9.166]], "S": [[0.987, 7.475, 4.714], [10.643, 12.556, 12.236], [2.791, 2.61, 5.267], [11.541, 1.492, 7.124], [2.77, 8.697, 1.567], [8.218, 0.681, 7.169], [0.147, 9.504, 7.511], [10.626, 11.885, 8.809], [3.151, 10.014, 5.797], [3.683, 6.534, 12.387], [5.879, 6.985, 1.707], [9.467, 9.277, 12.439], [4.674, 4.82, 6.874], [9.318, 5.506, 3.597], [10.674, 8.221, 5.123]], "Sb": [[8.592, 11.348, 11.462], [8.092, 9.159, 2.514], [3.103, 12.639, 0.07], [7.422, 3.998, 1.826], [4.066, 11.707, 2.618], [7.478, 12.882, 0.748], [11.52, 1.837, 0.574], [5.935, 2.699, 3.962]], "Se": [[9.418, 2.131, 10.003], [6.725, 9.616, 4.647], [5.914, 0.556, 10.341], [12.118, 4.234, 1.768], [5.409, 9.643, 12.185], [9.618, 11.269, 3.211], [11.951, 7.916, 1.711], [0.443, 0.462, 10.307], [1.123, 12.903, 6.517], [12.423, 4.481, 5.542], [5.85, 4.847, 10.099], [0.417, 6.034, 9.634], [10.455, 5.162, 11.364], [12.982, 10.245, 10.98], [8.909, 4.477, 6.998], [4.851, 12.978, 6.945], [9.823, 1.732, 3.977], [13.057, 10.587, 4.013], [3.42, 7.555, 8.962], [5.335, 3.24, 0.075], [2.811, 5.242, 2.58], [1.678, 3.299, 12.437], [0.526, 1.163, 2.804], [6.86, 7.572, 7.655], [2.782, 11.088, 9.325], [10.179, 8.41, 8.815]], "Si": [[5.175, 6.233, 8.38], [1.112, 9.403, 5.657], [11.855, 12.168, 10.564], [10.005, 0.717, 8.317], [12.372, 8.334, 3.86], [3.819, 6.899, 1.344], [2.994, 11.699, 7.15]]}}, "structure_relaxed_by_dft": {"cubic_cell_side_angstrom": 13.156, "positions_angstrom": {"Ge": [[9.926, 6.821, 1.427], [12.076, 7.393, 7.426], [2.747, 8.871, 12.694], [11.875, 4.169, 9.498], [12.352, 6.522, 11.593], [5.097, 0.69, 12.961], [4.239, 1.074, 8.811], [1.934, 1.921, 7.754], [5.507, 3.202, 8.356], [6.343, 0.152, 3.361], [10.799, 3.991, 3.353], [3.769, 2.98, 2.383], [11.246, 3.865, 7.014], [8.058, 11.765, 4.677], [5.979, 9.835, 1.977], [0.86, 5.337, 0.194], [7.898, 2.79, 7.829], [8.515, 6.384, 9.08], [5.903, 7.341, 12.302], [12.733, 2.472, 11.167], [1.503, 1.779, 1.532], [8.841, 1.976, 1.025], [10.987, 10.969, 5.104], [11.037, 8.579, 11.006], [2.356, 0.531, 4.729], [4.955, 9.669, 9.565]], "S": [[1.017, 7.394, 4.949], [10.292, 12.743, 11.819], [3.075, 2.39, 5.728], [11.604, 1.654, 6.761], [2.861, 8.695, 1.928], [8.299, 0.843, 6.731], [0.152, 9.394, 7.672], [10.774, 11.991, 8.401], [3.308, 9.788, 6.162], [3.623, 6.482, 12.686], [6.035, 7.346, 1.631], [9.232, 9.145, 12.276], [4.578, 4.837, 7.109], [9.209, 5.565, 3.297], [10.726, 8.597, 5.021]], "Sb": [[8.432, 11.197, 11.176], [8.648, 9.262, 2.162], [2.908, 12.652, 0.78], [7.101, 4.028, 1.559], [3.995, 12.01, 3.357], [7.305, 12.854, 0.91], [11.573, 1.733, 0.379], [6.067, 2.767, 3.932]], "Se": [[9.352, 2.12, 9.658], [7.061, 9.436, 4.3], [5.716, 0.443, 10.649], [11.73, 4.257, 1.093], [5.114, 9.738, 12.182], [9.953, 11.445, 2.75], [12.241, 7.737, 1.828], [0.423, 0.383, 10.352], [1.337, 12.735, 6.837], [12.4, 4.538, 5.0], [6.033, 4.686, 10.172], [0.249, 6.091, 9.415], [10.416, 5.053, 11.19], [12.721, 10.247, 10.962], [8.976, 4.718, 6.798], [5.115, 12.619, 7.153], [9.817, 1.832, 3.342], [0.327, 10.541, 4.107], [3.6, 7.54, 9.417], [4.936, 3.139, 0.166], [3.15, 5.302, 3.037], [1.6, 3.571, 11.727], [0.383, 0.965, 3.54], [6.83, 7.602, 7.782], [2.83, 11.061, 9.664], [10.147, 8.416, 8.746]], "Si": [[5.227, 6.229, 8.611], [1.25, 9.285, 5.911], [11.704, 12.184, 10.354], [10.067, 0.788, 7.936], [12.543, 8.408, 3.939], [3.876, 6.883, 1.628], [3.177, 11.485, 7.507]]}}, "run_times": ["a learned potential's quench at 0.5 K/ps in LAMMPS, 4 melts to a run, 4 runs (400 atoms): 5,966 to 8,930 s each on 4 vCPUs (AMD EPYC, Intel Xeon).", "a learned potential's quench of 6 small cells in LAMMPS (82 atoms): 344 s on 4 vCPUs (AMD EPYC).", "r²SCAN-D3 relaxation, 6 runs (77 to 82 atoms): 144 to 432 s each on 16 vCPUs (AMD EPYC, Intel Xeon).", "r²SCAN-D3 single point, 6 runs (77 to 82 atoms): 9 to 23 s each on 16 vCPUs (AMD EPYC).", "HSE06 single point, 6 runs (77 to 82 atoms): 21 to 41 s each on 16 vCPUs (AMD EPYC, Intel Xeon)."]}